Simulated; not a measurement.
{"formula": "La6Si11", "space_group": "P2_1/c", "property": "orbital make-up of the electronic states", "method": {"name": "r²SCAN, with Löwdin's projections of the states", "program": "our DFT code", "known_error": "In our tests on 61 crystals, our DFT code and VASP agreed within 0.05 eV on a centre and 1 point on a share nine times in ten, but another choice of orbitals often changes a share by 10 to 60% of itself, and typically moves a centre by 0.1 eV, or by 0.3 for an early metal's d and 0.7 for a metal's p."}, "notes": ["Our DFT code projects the states on free atoms' orbitals, made orthogonal by Löwdin's method, and our own script averages over energy, so counts and shares are approximate.", "A shell's centre is the mean energy of the middle 80% of its filled states, over all its element's atoms, and its marks are the means around their 10% and 90% points. Its count includes its share of the bonds, so a formally empty shell has one too.", "Energies are from the Fermi level, and states are counted down to −12 eV, or −17 for La 5d and Si 3p. A shell may have gaps between its marks, so its centre is a mean and needn't be a level. Weight in a distant band can pull a mark far out, and the centre too.", "Densities of states are of both spins, and are converged to about 5%, except beside narrow peaks and in dips. Those at the Fermi level are averaged over about 0.1 eV, so beside a steep edge they take in its tail.", "The rest of the states lies in shells that aren't named, such as most elements' outer s, or in no orbital, as between the atoms. Most metals' empty p shells aren't projected on, so their neighbours' counts and shares take in part of that weight.", "The d shell of La is wide enough to take in part of the neighbours' states, so its weight in the filled states and at the Fermi level can be too high.", "The f shell of La is empty in the free atom, so its count is mixed in from other states, and its weight in the filled states and at the Fermi level depends much on the projection."], "structure": {"cell": {"a": 8.552, "b": 13.957, "c": 15.489, "beta": 123.5}, "sites": [["La", "4e", 0.0417, 0.1215, 0.1672], ["La", "4e", 0.1244, 0.6258, 0.0005], ["La", "4e", 0.2078, 0.1275, 0.8333], ["La", "4e", 0.2912, 0.629, 0.6676], ["La", "4e", 0.3749, 0.1265, 0.5005], ["La", "4e", 0.4572, 0.6209, 0.3332], ["Si", "4e", 0.0402, 0.5406, 0.1658], ["Si", "4e", 0.1209, 0.2083, 0.9954], ["Si", "4e", 0.1276, 0.0401, 0.0032], ["Si", "4e", 0.2066, 0.5447, 0.8373], ["Si", "4e", 0.2049, 0.7133, 0.8291], ["Si", "4e", 0.2859, 0.0452, 0.6667], ["Si", "4e", 0.2907, 0.2132, 0.6644], ["Si", "4e", 0.3727, 0.7084, 0.4986], ["Si", "4e", 0.3742, 0.5403, 0.5001], ["Si", "4e", 0.4573, 0.0338, 0.3333], ["Si", "4e", 0.4585, 0.2034, 0.3335]], "relaxed_in": "r²SCAN", "starting_structure": "a guess, made by putting other elements into another crystal's structure, and relaxing or resizing it with learned potentials"}, "values": {"filled_shells": {"La 5d": {"electrons_per_atom": 2.3, "centre_eV": -2.62, "lower_mark_eV": -8.1, "upper_mark_eV": -0.5}, "La 4f": {"electrons_per_atom": 0.2, "centre_eV": -1.76, "lower_mark_eV": -5.8, "upper_mark_eV": -0.2}, "Si 3p": {"electrons_per_atom": 2.8, "centre_eV": -3.49, "lower_mark_eV": -7.7, "upper_mark_eV": -1.3}}, "states_at_the_fermi_level_per_eV_per_atom": 0.38, "mean_states_per_eV_per_atom_in_ranges_from_the_fermi_level": {"−1.5 to 0 eV": 0.35, "−0.3 to 0 eV": 0.34, "0 to 0.3 eV": 0.43, "0 to 1.5 eV": 0.63}, "shares_at_the_fermi_level_percent": {"La 5d": 41, "Si 3p": 33, "La 4f": 10, "the rest": 16}, "states_at_the_fermi_level_per_eV_per_atom_of_its_element": {"La 5d": 0.43, "La 4f": 0.11, "Si 3p": 0.19}}, "ground_state": {"method": "r²SCAN", "program": "our DFT code", "energy_above_hull_meV_per_atom": 0, "magnetic_order": "none"}, "notes_on_the_results": {"notes": ["Within 1.5 eV of the Fermi level the density of states, per eV and atom and averaged over about 0.1 eV, is highest (0.91) at the upper end of that range. Within 1.5 eV of the Fermi level it is lowest (0.26) at −1.00 eV."]}, "run_times": {"this_property": ["Our DFT code, r²SCAN single point with density of states (68 atoms, 36 k-points, 200-point k-mesh for the density of states): 16 min on 16 vCPUs (Intel Xeon)."]}}